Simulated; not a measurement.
{"series": "Adsorption of C4F6 on monoclinic ZrO₂(-111)", "what_changes": "how the surface is ended", "about": "These values are gathered from the members' own records, and the series may have further members that aren't given here. A pair of members is compared in the methods that have both. The methods disagree on it if two put it in opposite orders, each by more than any stated margin, and it's otherwise too close to tell if one is within that margin. Signs are counted likewise. A percentage is null where the mean size is within the margin. Agreement between methods doesn't show that they're right.", "quantities": [{"quantity": "adsorption energy, in eV", "methods_and_checks": ["Plane-wave PAW DFT, with one adsorbate in a periodic slab's cell. A learned potential proposed the poses, r²SCAN+rVV10 relaxed the best, and the other functionals took its lowest structure, which they relaxed again on metals and left as it was elsewhere, so another form may be lower in them. Each value is for the lowest structure found in which the adsorbate stays whole, counted from the clean slab and the free adsorbate, and is negative for binding. A member that reacted in every start, or in effect in its lowest structure, is missing. Reactions weren't searched for and no barrier was calculated, so a member with no remark on a lower product may be only metastable too. Members can also differ in their cell, as each one's coverage shows, and unlike surfaces in their slab's thickness and in how fully they're ended."], "members": [{"member": "bare monoclinic ZrO₂(-111)", "note": "0.8 per nm²; C bonded to the surface's O at 1.33 Å; the search also met a lower product of a reaction, at -4.17 eV in r²SCAN+rVV10; its class is unchecked against measurements", "r²SCAN+rVV10": -1.93, "rev-vdW-DF2": -1.46, "RPBE-D3": -0.88, "HSE06-D3": -1.71, "ωB97M-V": -2.04}, {"member": "fluorinated monoclinic ZrO₂(-111), with 18.0 F per nm²", "note": "0.8 per nm²; F bonded to the surface's Zr at 2.69 Å; counted from a metastable form of the clean slab; its class is unchecked against measurements", "r²SCAN+rVV10": -0.66, "rev-vdW-DF2": -0.42, "RPBE-D3": -0.21, "HSE06-D3": -0.53, "ωB97M-V": -0.65}, {"member": "hydroxylated monoclinic ZrO₂(-111), with 4.5 bridging OH per nm²", "note": "0.8 per nm²; C bonded to the surface's Zr at 2.42 Å, hydrogen-bonded; its class is unchecked against measurements", "r²SCAN+rVV10": -1.37, "rev-vdW-DF2": -0.96, "RPBE-D3": -0.55, "HSE06-D3": -1.27, "ωB97M-V": -1.47}], "agreement": {"margin": 0.05, "all methods": {"on_each_member's_sign": {"agree": 3, "disagree": 0}, "on_each_pair's_order": {"agree": 3, "disagree": 0}}, "rev-vdW-DF2 against r²SCAN+rVV10": {"on_each_member's_sign": {"agree": 3, "disagree": 0}, "on_each_pair's_order": {"agree": 3, "disagree": 0}, "mean_difference": 0.373, "mean_absolute_difference_as_percent_of_the_mean_size": 28.3, "mean_absolute_difference_in_changes_between_members_as_percent_of_their_mean_size": 18.1}, "RPBE-D3 against r²SCAN+rVV10": {"on_each_member's_sign": {"agree": 3, "disagree": 0}, "on_each_pair's_order": {"agree": 3, "disagree": 0}, "mean_difference": 0.773, "mean_absolute_difference_as_percent_of_the_mean_size": 58.6, "mean_absolute_difference_in_changes_between_members_as_percent_of_their_mean_size": 47.2}, "HSE06-D3 against r²SCAN+rVV10": {"on_each_member's_sign": {"agree": 3, "disagree": 0}, "on_each_pair's_order": {"agree": 3, "disagree": 0}, "mean_difference": 0.15, "mean_absolute_difference_as_percent_of_the_mean_size": 11.4, "mean_absolute_difference_in_changes_between_members_as_percent_of_their_mean_size": 9.4}, "ωB97M-V against r²SCAN+rVV10": {"on_each_member's_sign": {"agree": 3, "disagree": 0}, "on_each_pair's_order": {"agree": 3, "disagree": 0}, "mean_difference": -0.0667, "mean_absolute_difference_as_percent_of_the_mean_size": 5.6, "mean_absolute_difference_in_changes_between_members_as_percent_of_their_mean_size": 9.4}}}]}